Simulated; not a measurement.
{"formula": "Ge3O4", "space_group": "Pbam", "property": "phonon spectrum", "method": {"name": "harmonic phonons by finite displacements in r²SCAN", "program": "The DFT code for the forces and phonopy 4.13 for the interpolation, with our own scripts for the force constants and sums", "known_error": "In our tests of r²SCAN on insulators without moments, the highest optical frequency at Γ, without any longitudinal shift, was typically 1.3% from the measured one (91 crystals) and the entropy at 298 K 1.2% (62), with nine in ten within about 6 and 4%, but one soft polar mode was 30% too low."}, "notes": ["The force constants are from frozen waves at 9 distinct wavevectors, on a superlattice that is at least 11 Å across.", "The LO–TO splitting is from Born charges and ε∞ found by perturbation theory with r²SCAN.", "The sums over the modes are given whether or not the crystal survives to each temperature, and leave out anharmonicity and thermal expansion.", "An instability between the calculated wavevectors could be missed, as could a weak one to a uniform strain.", "The Debye temperature is that of a Debye spectrum with the same mean frequency, and can lie far from the usual one, which rests on the sound waves.", "The dispersion's lines are in the reciprocal axes of the conventional cell, and run from Γ up to the wave that doubles the primitive cell. A point with * is interpolated, which is least sure for the lowest branches, and can make a real mode imaginary. At ζ = 0 the longitudinal modes have their shift for that direction.", "Wavevectors q are in the reciprocal axes of the conventional cell.", "The remaining notes are on the crystal's structure and ground state.", "The gap in r²SCAN is typically 20 to 30% too narrow, by our tests."], "caution": "The crystal's structure or ground state is in some doubt; see the notes after the results.", "values": {"has_imaginary_modes": false, "highest_frequency_cm-1": 700, "optical_frequencies_at_gamma_cm-1": [87, 93, 102, 103, 103, 106, 133, 135, 162, 167, 170, 186, 217, 244, 250, 316, 370, 375, 376, 385, 393, 395, 396, 400, 409, 414, 444, 450, 480, 485, 492, 495, 517, 538, 593, 613, 638, 696, 700], "frequencies_at_zone_boundary_cm-1": {"q = (1/2, 1/2, 0)": [37, 37, 57, 57, 102, 102, 107, 107, 108, 108, 151, 151, 172, 172, 211, 211, 236, 236, 327, 327, 374, 374, 396, 396, 402, 402, 404, 404, 453, 453, 457, 457, 482, 482, 547, 547, 569, 569, 674, 674, 699, 699], "q = (0, 1/2, 0)": [52, 52, 66, 66, 73, 73, 111, 111, 114, 114, 151, 151, 168, 168, 215, 215, 247, 247, 336, 336, 374, 374, 397, 397, 402, 402, 403, 403, 433, 433, 470, 470, 482, 482, 528, 528, 580, 580, 672, 672, 698, 698], "q = (1/2, 0, 0)": [57, 57, 60, 60, 95, 95, 107, 107, 110, 110, 149, 149, 151, 151, 233, 233, 238, 238, 332, 332, 375, 375, 397, 397, 402, 402, 411, 411, 444, 444, 482, 482, 483, 483, 527, 527, 591, 591, 653, 653, 699, 699], "q = (1/2, 0, 1/2)": [118, 118, 137, 137, 141, 141, 156, 156, 162, 162, 187, 187, 205, 205, 238, 238, 325, 325, 352, 352, 382, 382, 395, 395, 402, 402, 419, 419, 423, 423, 488, 488, 514, 514, 548, 548, 556, 556, 629, 629, 631, 631], "q = (1/2, 1/2, 1/2)": [120, 120, 135, 135, 151, 151, 151, 151, 170, 170, 186, 186, 199, 199, 238, 238, 329, 329, 344, 344, 370, 370, 393, 393, 406, 406, 419, 419, 437, 437, 492, 492, 511, 511, 551, 551, 552, 552, 628, 628, 631, 631], "q = (0, 1/2, 1/2)": [123, 123, 134, 134, 154, 154, 155, 155, 163, 163, 180, 180, 202, 202, 238, 238, 334, 334, 340, 340, 367, 367, 392, 392, 400, 400, 416, 416, 440, 440, 503, 503, 515, 515, 538, 538, 546, 546, 628, 628, 638, 638], "q = (0, 0, 1/2)": [125, 126, 126, 132, 134, 151, 154, 156, 165, 167, 181, 185, 205, 206, 234, 239, 316, 334, 346, 364, 369, 382, 393, 398, 399, 403, 409, 411, 423, 446, 469, 495, 509, 520, 548, 550, 552, 553, 625, 627, 633, 645]}, "dispersion_cm-1": {"(ζ, 0, 0)": {"ζ = 0": [0, 0, 0, 87, 97, 102, 103, 103, 106, 133, 135, 162, 167, 170, 186, 217, 250, 276, 316, 370, 375, 376, 393, 395, 396, 400, 409, 414, 427, 450, 480, 485, 492, 495, 497, 538, 592, 593, 638, 667, 696, 700], "ζ = 1/4*": [31, 32, 49, 78, 85, 104, 104, 107, 109, 127, 141, 152, 159, 160, 208, 223, 244, 265, 319, 354, 375, 376, 395, 397, 400, 401, 407, 415, 435, 448, 481, 484, 486, 488, 511, 537, 591, 592, 642, 663, 697, 699], "ζ = 1/2": [57, 57, 60, 60, 95, 95, 107, 107, 110, 110, 149, 149, 151, 151, 233, 233, 238, 238, 332, 332, 375, 375, 397, 397, 402, 402, 411, 411, 444, 444, 482, 482, 483, 483, 527, 527, 591, 591, 653, 653, 699, 699]}, "(0, ζ, 0)": {"ζ = 0": [0, 0, 0, 87, 93, 102, 103, 103, 116, 133, 135, 162, 167, 175, 186, 217, 244, 269, 316, 370, 375, 376, 385, 393, 395, 396, 400, 409, 417, 444, 480, 485, 492, 495, 517, 519, 550, 613, 638, 691, 696, 700], "ζ = 1/4*": [22, 37, 40, 81, 85, 88, 106, 113, 113, 126, 140, 159, 160, 180, 193, 222, 240, 262, 321, 357, 374, 375, 392, 394, 398, 399, 399, 407, 430, 438, 472, 480, 484, 486, 520, 531, 559, 600, 652, 686, 697, 699], "ζ = 1/2": [52, 52, 66, 66, 73, 73, 111, 111, 114, 114, 151, 151, 168, 168, 215, 215, 247, 247, 336, 336, 374, 374, 397, 397, 402, 402, 403, 403, 433, 433, 470, 470, 482, 482, 528, 528, 580, 580, 672, 672, 698, 698]}, "(0, 0, ζ)": {"ζ = 0": [0, 0, 0, 87, 93, 102, 103, 103, 106, 133, 135, 163, 167, 170, 186, 217, 244, 250, 316, 370, 376, 385, 393, 395, 396, 400, 409, 414, 444, 450, 478, 485, 492, 495, 517, 538, 573, 593, 613, 638, 696, 700], "ζ = 1/4*": [76, 88, 94, 107, 123, 130, 145, 148, 158, 163, 166, 177, 193, 211, 228, 242, 268, 278, 332, 342, 353, 356, 386, 388, 404, 418, 431, 438, 442, 457, 475, 485, 495, 509, 535, 537, 554, 567, 602, 615, 674, 679], "ζ = 1/2": [125, 126, 126, 132, 134, 151, 154, 156, 165, 167, 181, 185, 205, 206, 234, 239, 316, 334, 346, 364, 369, 382, 393, 398, 399, 403, 409, 411, 423, 446, 469, 495, 509, 520, 548, 550, 552, 553, 625, 627, 633, 645]}}, "density_of_states": {"bin_width_cm-1": 40, "percent_of_modes": [0, 3, 8, 12, 7, 9, 1, 2, 6, 10, 10, 6, 7, 6, 4, 4, 3, 2]}, "mean_frequency_cm-1": 343, "mean_frequency_by_element_cm-1": {"Ge": 208, "O": 445}, "debye_temperature_of_the_mean_frequency_K": 659, "widest_gap_cm-1": 0, "zero_point_energy_meV_per_atom": 63.9, "vibrational_free_energy_meV_per_atom": {"50 K": 64, "100 K": 62, "200 K": 53, "298 K": 36, "600 K": -52, "1000 K": -225}, "vibrational_entropy_J_per_K_mol_atoms": {"50 K": 1.3, "100 K": 5.0, "200 K": 13.0, "298 K": 19.9, "600 K": 35.1, "1000 K": 47.3}, "isochoric_heat_capacity_J_per_K_mol_atoms": {"50 K": 3.0, "100 K": 7.9, "200 K": 15.4, "298 K": 19.4, "600 K": 23.3, "1000 K": 24.3}, "isochoric_specific_heat_at_298_K_J_per_g_K": 0.482, "mean_on_site_force_constant_N_per_m": {"Ge": 251, "O": 206}, "rms_displacement_along_one_axis_at_298_K_Å": {"Ge": 0.081, "O": 0.086}, "rms_displacement_along_one_axis_at_0_K_Å": {"Ge": 0.039, "O": 0.055}, "rms_displacement_by_axis_at_298_K_Å": {"Ge": {"a": 0.08, "b": 0.089, "c": 0.073}, "O": {"a": 0.086, "b": 0.097, "c": 0.073}}}, "structure": {"cell": {"a": 8.448, "b": 7.383, "c": 2.903}, "sites": [["Ge", "2a", 0, 0, 0], ["Ge", "4h", 0.1616, 0.3553, 0.5], ["O", "4g", 0.1638, 0.1777, 0], ["O", "4h", 0.1014, 0.8758, 0.5]], "relaxed_in": "r²SCAN", "starting_structure": "a guess, made by putting other elements into another crystal's structure, and relaxing or resizing it with learned potentials"}, "ground_state": {"method": "r²SCAN", "program": "dft", "energy_above_hull_meV_per_atom": 173, "magnetic_order": "none"}, "notes_on_the_results": {"notes": ["The optical frequencies at Γ are without the shift of the longitudinal modes, which takes none above the highest.", "The zone's boundary is listed only where a wave doubles the cell. The softest mode there has 79% of its kinetic energy on Ge and 21% on O. Ge moves furthest.", "The spectrum has no gap wider than 6 cm⁻¹.", "The remaining notes are on the crystal's structure and ground state.", "The crystal's relaxation moved far from the starting structure.", "Another structure of this formula, one built by analogy with a form of Pb₃O₄, in space group P4_2/mbc, lies 73 meV per atom below the crystal."]}, "run_times": {"this_property": ["r²SCAN single point (14 atoms, 192 k-points): 14 s on 4 vCPUs (AMD EPYC).", "r²SCAN single point, 83 runs: from 10 s (14 atoms, 192 k-points) to 82 s (56 atoms, 48 k-points) on 16 vCPUs (AMD EPYC), summing to 36 min.", "r²SCAN DFPT permittivity and Born charges with their ground state (14 atoms, 84 k-points, further k-points of its own for the field's response): 21 s on 16 vCPUs (AMD EPYC).", "phonopy, phonon spectrum and thermal properties from given force constants (14 atoms): 3 s on 4 vCPUs (AMD EPYC).", "phonopy, phonon density of states from given force constants (14 atoms): 2 s on 4 vCPUs (AMD EPYC).", "phonopy, phonon dispersion from given force constants (14 atoms): 2 s on 4 vCPUs (AMD EPYC).", "Together these used 9.8 vCPU-hours."]}}